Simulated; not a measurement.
{"step": "CHNH* → CH* + NH*", "face": "Rh(111)", "method": "r²SCAN+rVV10 single points in two plane-wave PAW programs, our DFT code and VASP 6.6.1 (at 600 eV, mostly on its GW or hard potentials, with real-space projectors and from a rough start in RPBE), on a saddle and the minima on its two sides, as rev-vdW-DF2 made them from a learned potential's path. They share the slab of 64 atoms, the k-mesh and the smearing. Both values are without spin, so that they can be compared. rev-vdW-DF2 found no moment at the saddle, though r²SCAN may have a lower, magnetic state. The minima needn't be the lowest states of the reactants and products, and a star marks what is adsorbed. This tests the programs, and says nothing of the functional's own error.", "bonded": {"before": "C to 2 Rh; N to 2 Rh", "top": "C to 3 Rh; N to 3 Rh", "after": "C to 3 Rh; N to 3 Rh"}, "top_above_the_minimum_before_it_eV": {"our DFT code": 0.983, "VASP": 0.986, "difference": "0.003 eV, 0.3% of their mean size"}, "top_above_the_minimum_after_it_eV": {"our DFT code": 0.41, "VASP": 0.411, "difference": "0.001 eV, 0.2% of their mean size"}, "run_times": ["r²SCAN+rVV10 single point on a slab in our DFT code, with a search for lower electronic states, 3 runs (68 atoms): 167 to 256 s each on 16 vCPUs (AMD EPYC)."]}